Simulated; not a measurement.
{"formula": "Sc3MnRh4", "space_group": "R-3m", "property": "magnetocrystalline anisotropy and orbital moments", "method": {"name": "r²SCAN with spin–orbit coupling, in the projected form, by second variation, summed by tetrahedra", "program": "dft", "known_error": "On 20 ferromagnetic metals in our tests, given their measured structures and orders, it had the measured easy direction for 16 and the anisotropy constant within a factor of two for 10, but another order can reverse its sign. r²SCAN has no unique form for spins that can tilt. On 60 random magnets with small cells, in the DFT code but with smearing, older PAW data and coarser k-meshes, the spin–orbit part in its multicollinear form, which we trust less, differed from the projected form's by a median of 21%, and had the other sign for 6. In the projected form, second variation came within 10% of self-consistent runs for 56 of the 58 of those that had both."}, "notes": ["The anisotropy is for 0 K, and includes the dipolar energy. We haven't tested the orbital moments against measurements.", "An element's sites are numbered as they come in the structure.", "The remaining notes are on the crystal's structure and ground state.", "r²SCAN can give a metal moments that are too large, or that the real one lacks, and can choose the wrong order."], "structure": {"cell": {"a": 4.477, "c": 21.95}, "sites": [["Sc", "3a", 0, 0, 0], ["Sc", "6c", 0, 0, 0.246], ["Mn", "3b", 0, 0, 0.5], ["Rh", "6c", 0, 0, 0.1246], ["Rh", "6c", 0, 0, 0.3755]], "relaxed_in": "r²SCAN", "starting_structure": "a guess, made by putting other elements into another crystal's structure, and relaxing or resizing it with learned potentials"}, "values": {"anisotropy_constant_MJ_per_m3": -0.039, "anisotropy_energy_meV_per_magnetic_atom": -0.031, "easy_plane_at_right_angles_to": "c", "direction_is_clear_of_the_k_point_error": true, "field_that_turns_it_out_of_the_plane_T": 0.23, "spin_magnetisation_T": 0.42, "orbital_moments_μB": {"spins along c": {"Mn": 0.013, "Rh1": 0.022, "Rh2": 0.01}, "spins along a": {"Mn": 0.012, "Rh1": 0.019, "Rh2": 0.011}}}, "ground_state": {"method": "r²SCAN", "program": "dft", "energy_above_hull_meV_per_atom": 3, "magnetic_order": "ferromagnetic"}, "notes_on_the_results": {"notes": ["Spin–orbit coupling is added to the collinear state by second variation. In r²SCAN the spin moments within atomic spheres are Sc1 −0.08, Sc2 −0.07, Mn 4.07, Rh1 0.31, Rh2 0.16 μB. The magnetic atoms are taken to be those of Mn.", "The spins lie in the plane at right angles to c. Along c they cost 0.0308 meV per magnetic atom more, so K = −0.0388 MJ/m³, to within about 0.0035 from the k-points and how they are summed.", "In meV per magnetic atom, the energy along a less that along c is made of +0.017 from spin–orbit coupling in second variation with smearing, +0.003 from removing the smearing and −0.050 from the dipolar fields between the atoms (without a sample's shape). Half the change in each element's spin–orbit energy is Sc +0.002, Mn +0.004, Rh +0.011. That splits what two elements cause together equally between them, and would add up to the first part if second order were exact.", "Orbital moments are means over a site's atoms, projected on orthogonalised (Löwdin) atomic orbitals, in second variation, and positive where parallel to the atom's spin.", "As a magnet it has no easy axis, and so no magnetic hardness.", "The dipolar part is summed over the spin density of the run without spin–orbit coupling. It leaves out each atom's field on itself, taking an atom to be all the points that lie nearest to it.", "In its projected form, r²SCAN sees the spin density only along the direction that is being tested, so a tilt of the spins away from that direction has no exchange field.", "The finest k-mesh has 3,136 points. The directions' energies are summed on it by tetrahedra, which have no smearing but converge more slowly with the k-mesh. The density, the spin and orbital moments and the elements' shares have a Gaussian smearing of 0.1 eV. The PAW data and the cutoff, of 528 eV, are the defaults of the DFT code."]}, "run_times": {"this_property": ["r²SCAN single point (8 atoms, 392 k-points, spin-polarised): 44 s on 4 vCPUs (Intel Xeon).", "NumPy and SciPy, dipolar sum over the spin density: 8 s on 4 vCPUs (Intel Xeon).", "r²SCAN single point with force-theorem magnetic anisotropy, continued from the converged state, 2 runs (8 atoms, 392 k-points, spin-polarised): 2.6 min and 8.2 min (3,136-point k-mesh for the non-self-consistent bands) on 4 vCPUs (Intel Xeon).", "Together these used 47 vCPU-minutes."]}}